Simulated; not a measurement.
{"series": "Ca in conducting nitrides, between the sites", "what_changes": "the host", "about": "These values are gathered from the members' own records, and the series may have further members that aren't given here. A pair of members is compared in the methods that have both. The methods disagree on it if two put it in opposite orders, each by more than any stated margin, and it's otherwise too close to tell if one is within that margin. Signs are counted likewise. A percentage is null where the mean size is within the margin. Agreement between methods doesn't show that they're right.", "quantities": [{"quantity": "the solution energy from the guest's element, in eV", "methods_and_checks": ["Calculated in the DFT code at 0 K, at r²SCAN's structures, which began from a learned potential's search. The other methods are single points. These solution energies haven't been checked against measurements."], "members": [{"member": "Ta₄N₅", "r²SCAN": 0.29, "PBEsol": -0.01, "RPBE": 0.73, "optB86b-vdW": -0.09}, {"member": "Ta₅N₆", "note": "Its own record lists a doubt.", "r²SCAN": 0.06, "PBEsol": -0.12, "RPBE": 0.55, "optB86b-vdW": -0.26}, {"member": "NbO-type WN", "r²SCAN": 0.9, "PBEsol": 0.36, "RPBE": 1.15, "optB86b-vdW": 0.3}], "agreement": {"margin": 0.05, "all methods": {"on_each_member's_sign": {"agree": 1, "disagree": 2}, "on_each_pair's_order": {"agree": 3, "disagree": 0}}, "PBEsol against r²SCAN": {"on_each_member's_sign": {"agree": 1, "disagree": 1, "too_close_to_tell": 1}, "on_each_pair's_order": {"agree": 3, "disagree": 0}, "mean_difference": -0.34, "mean_absolute_difference_as_percent_of_the_mean_size": 81.6, "mean_absolute_difference_in_changes_between_members_as_percent_of_their_mean_size": 42.9}, "RPBE against r²SCAN": {"on_each_member's_sign": {"agree": 3, "disagree": 0}, "on_each_pair's_order": {"agree": 3, "disagree": 0}, "mean_difference": 0.393, "mean_absolute_difference_as_percent_of_the_mean_size": 94.4, "mean_absolute_difference_in_changes_between_members_as_percent_of_their_mean_size": 28.6}, "optB86b-vdW against r²SCAN": {"on_each_member's_sign": {"agree": 1, "disagree": 2}, "on_each_pair's_order": {"agree": 3, "disagree": 0}, "mean_difference": -0.433, "mean_absolute_difference_as_percent_of_the_mean_size": 104.0, "mean_absolute_difference_in_changes_between_members_as_percent_of_their_mean_size": 33.3}}}, {"quantity": "the migration barrier as an interstitial, along the easiest direction, in eV"}]}